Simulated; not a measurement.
{"property": "ideal shear strength", "host": "SiO2", "host_structure": "rutile-type", "load": "shear on (1 1 0) along [0 0 1]", "series": ["Ideal strengths of rutile-type SiO2", "The ideal strength of rutile-type crystals in shear on (1 1 0) along [0 0 1]"], "definition": "The crystal's (1 1 0) planes, whose normal is z, are sheared evenly towards [0 0 1], which is x, with its atoms and the other five stresses relaxed. The ideal strength is the first peak of the true stress against the engineering strain, along a path that keeps the cell's periodicity and the symmetry that the load leaves. It is an upper bound for a crystal with no defects, and real ones usually fail far below it.", "method": "r²SCAN, PBEsol and RPBE each relaxed the crystal and followed its own path, in VASP 6.6.1 (a patched build), in a cell of 6 atoms with 432 k-points and Gaussian smearing of 0.07 eV. All values are from plane waves to 600 eV and the PAW datasets Si and O_GW_new. Stresses were corrected for the basis's Pulay stress. An optimiser of ours relaxed whatever the load's symmetry leaves free, until what was left should change the stress by about 1% or 0.02 GPa, though a point, even the peak, can be some 6% high where the crystal is about to give way. The highest point was then nudged, within that symmetry, and relaxed again more tightly. A fall of under 2% or 0.03 GPa isn't counted as a peak. The peak is the highest calculated point, so its strain can be off by half a step, and its stress can be about 2% low. HSE06 is a single point at r²SCAN's peak, on 64 k-points. Its stress is the slope of its energy along that path, with r²SCAN's change to the finer mesh added, so it only estimates its own peak. The runs had no spin. r²SCAN's path was tested near its highest stress, and further back if it was unstable there. The test took the phonons by finite displacements (Phonopy), at the 4 wavevectors of a supercell of 24 atoms with 36 k-points, and long waves in every direction from the elastic constants under that stress. It misses instabilities at other wavevectors, and any that has healed by that strain. Wavevectors are in the conventional cell's reciprocal vectors. A long wave's stiffness isn't given where a phonon at Γ is imaginary. Gaps are those on the k-mesh. There is no spin–orbit coupling, zero-point motion or temperature.", "known_errors": "On the cases calculated so far, the main method missed its check against published measurements, most of them taken from abstracts or at second hand: a crystal's lowest limit in shear differed from the stress at an indenter's first pop-in by 38% (1.9 GPa) at the median of 22 crystals, and was the higher in 12, and the order was right in 83% of the pairs whose measurements differ by over 30%. In a sample of cases, a finer k-mesh with less smearing moved most peaks by under 1%, but several metals' by up to 7%. Where a curve pauses, the mesh can also decide whether that pause counts as the first peak, and so change the value severalfold. Single points in a second code, our DFT code, on the same structures gave most peak stresses within 2%, and all over 1 GPa within 6%. Where PBEsol's peak was estimated in the same way as HSE06's, as a test, it missed that functional's own by 1% at the median, but by over 10% in a few cases.", "peak_stress_GPa": {"r2SCAN": 43.4, "PBEsol": 40.6, "RPBE": 33.6, "HSE06": 43.1}, "agreement": "The methods span 9.8 GPa, or 24% of their mean size.", "strain_at_the_peak_percent": {"r2SCAN": 22.5, "PBEsol": 22.8, "RPBE": 21.0}, "how_the_path_ends": {"r2SCAN, PBEsol and RPBE": "The stress passes through a smooth peak."}, "earlier_instability": "In r²SCAN the path becomes unstable at about 17.6% strain and 39.3 GPa, which is 91% of its highest stress, by a soft phonon at q = (0.5, 0.5, 0). Beyond that the crystal would leave this path. It may fail there, or turn into a less symmetric form that carries more, which wasn't followed.", "peak_stress_over_modulus_under_this_load_r2SCAN": 0.169, "unstrained_crystal": {"space_group": "P4_2/mnm (136)", "conventional_cell_to_which_the_indices_refer": {"r2SCAN": {"a_ang": 4.186, "c_ang": 2.67}, "PBEsol": {"a_ang": 4.197, "c_ang": 2.681}, "RPBE": {"a_ang": 4.272, "c_ang": 2.697}}, "modulus_under_this_load_from_the_elastic_constants_r2SCAN_GPa": 256, "the_same_from_a_parabola_through_the_path's_first_three_points_r2SCAN_GPa": 257, "structure_r2SCAN": {"cell_ang": [[0.0, 2.96, 2.96], [0.0, -2.96, 2.96], [2.67, 0.0, 0.0]], "atoms_ang": ["Si 0.000 0.000 0.000", "Si 1.335 0.000 2.960", "O 0.000 0.000 1.813", "O 0.000 0.000 4.107", "O 1.335 -1.813 2.960", "O 1.335 1.813 2.960"]}}, "path_r2SCAN": {"columns": ["strain_percent", "stress_GPa", "energy_meV_per_atom", "volume_change_percent", "strain_along_z_percent", "the_Si–O_bond_that_stretches_most_ang", "gap_eV"], "rows": ["0.0 | 0.0 | 0.0 | 0.0 | 0.0 | 1.813 | 6.51", "1.4 | 3.58 | 1.2 | 0.0 | 0.0 | 1.813 | 6.5", "3.5 | 8.92 | 7.6 | 0.1 | 0.1 | 1.815 | 6.46", "7.0 | 17.6 | 30.3 | 0.4 | 0.4 | 1.824 | 6.32", "10.5 | 25.8 | 67.5 | 0.9 | 0.9 | 1.841 | 6.11", "14.0 | 33.1 | 118.3 | 1.7 | 1.6 | 1.866 | 5.84", "17.5 | 39.2 | 181.1 | 2.7 | 2.7 | 1.901 | 5.54", "21.0 | 42.9 | 253.9 | 4.2 | 4.3 | 1.965 | 5.23", "22.5 | 43.4 | 286.6 | 5.0 | 5.2 | 2.001 | 5.12", "24.5 | 42.6 | 331.9 | 6.4 | 6.7 | 2.063 | 4.98", "28.0 | 33.8 | 404.4 | 10.5 | 11.1 | 2.239 | 4.78"]}, "tests_of_stability_r2SCAN": {"columns": ["strain_percent", "lowest_phonon", "stiffness_of_the_softest_long_wave_GPa"], "rows": ["14.0 | 6.27 THz at q = (0.5, 0.5, 0) | 99.3", "17.5 | 1.39 THz at q = (0.5, 0.5, 0) | 84.4", "21.0 | 8.18i THz at Γ | –"]}, "path_PBEsol_strain_percent_and_stress_GPa": "0.0 0.0; 1.4 3.34; 3.5 8.33; 7.0 16.4; 10.5 24.0; 14.0 30.9; 17.5 36.5; 21.0 40.0; 22.8 40.6; 24.5 40.2; 25.4 39.1; 26.2 37.6; 28.0 33.4", "path_RPBE_strain_percent_and_stress_GPa": "0.0 0.0; 1.4 3.05; 3.5 7.6; 7.0 14.9; 10.5 21.8; 14.0 27.7; 17.5 32.1; 21.0 33.6; 21.9 33.5; 22.8 32.6; 24.5 29.3", "at_the_highest_stress_r2SCAN": {"space_group": "C2/m (12)", "stresses_xx_yy_zz_yz_xz_xy_GPa_tension_positive": [-0.02, 0.0, -0.03, 0.0, 43.4, 0.0], "bonds_in_the_cell_with_their_lengths_unstrained_and_here_ang": ["2 Si–O: 1.81 to 2.00", "2 Si–O: 1.76 to 1.89", "2 Si–O: 1.81 to 1.87", "4 Si–O: 1.76 to 1.74", "2 Si–O: 1.76 to 1.64"], "structure": {"cell_ang": [[0.665, 3.016, 3.115], [0.665, -3.016, 3.115], [2.615, 0.0, 0.0]], "atoms_ang": ["Si 0.000 0.000 0.000", "Si 1.973 0.000 3.115", "O 0.495 0.000 1.939", "O 0.836 0.000 4.291", "O 1.973 -1.867 3.115", "O 1.973 1.867 3.115"]}}, "gaps_there_on_HSE06's_mesh_eV": {"HSE06": 6.24, "r2SCAN": 5.12}, "run_times": ["r²SCAN relaxation of the crystal, in VASP (6 atoms): 101 s on 16 vCPUs (AMD EPYC).", "r²SCAN relaxations along the path, in VASP (6 atoms): 407 s on 16 vCPUs (Intel Xeon).", "HSE06 single point at the peak, in VASP (6 atoms): 72 s on 32 vCPUs (Intel Xeon).", "r²SCAN single point at the peak, in VASP (6 atoms): 16 s on 16 vCPUs (AMD EPYC).", "r²SCAN phonons and stiffness of the unstrained crystal, in VASP (24 atoms): 247 s on 32 vCPUs (AMD EPYC).", "r²SCAN phonons and stiffness of the strained crystal, in VASP, 3 runs (24 atoms): 638 to 693 s each on 32 vCPUs (AMD EPYC).", "PBEsol relaxation of the crystal, in VASP (6 atoms): 21 s on 16 vCPUs (AMD EPYC).", "PBEsol relaxations along the path, in VASP (6 atoms): 179 s on 16 vCPUs (Intel Xeon).", "RPBE relaxation of the crystal, in VASP (6 atoms): 21 s on 16 vCPUs (Intel Xeon).", "RPBE relaxations along the path, in VASP (6 atoms): 215 s on 16 vCPUs (AMD EPYC)."]}